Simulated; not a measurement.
{"property": "migration barrier, by several methods", "host": "C", "host_structure": "diamond-cubic", "defect": "interstitial Hf", "charge": 1, "unpaired_electrons": 1, "definition": "The highest point of the lowest path that was found on which the guest can travel without end in at least one direction, counted from the defect's lowest form (a form is a relaxed local minimum), at a fixed charge and spin. As for diffusion in equilibrium, the path needn't pass through that form, though a guest that starts there has to get out of it first. The guest may take a host atom's site while that atom stays beside it (within 3.3 Å for the lowest form, unless the path has a lower one, and about 4.7 Å on the way, or 0.3 Å more in the larger cell). It leaves out the energy to form the defect, and any trapping at others. That path is r²SCAN's, for travel in all three dimensions. A rough first look in r²SCAN tried the charges +4, +3, +2, +1 and 0, and set aside +4 and +3, for which it had no lowest form that held its carriers. This one was taken as the lowest of the rest over part of the gap. It needn't be the stable one at a given Fermi level.", "in_every_method": "The structures are r²SCAN's, in fixed supercells on the host's r²SCAN lattice, and the other methods' values are at those. A method shares the doubts of those that it builds on. There is no zero-point, thermal or spin–orbit term, and the two functionals have no added dispersion term. The number of unpaired electrons is held. A charged cell has a uniform background, and no correction, which would nearly cancel in a barrier.", "check_against_measurements": "The measured barriers were of guests and vacancies, mostly in silicon, all under 2.1 eV, and none of a halogen. RPA+ and CCSD(T) came no nearer than r²SCAN. The search can miss a lower form or path, which no later method would mend, and a measured barrier can include trapping or be along a harder direction.", "methods": [{"method": "r²SCAN", "program": "dft", "how": "Plane-wave PAW DFT, on the host's r²SCAN lattice, with the supercell fixed and all atoms free. Forms were relaxed from many starts and joined by climbing-image elastic bands, in r²SCAN at 420 eV, in 128 sites with one mean-value k-point. The search then went on from its low forms and hops in 432 sites with the Γ point. In all it took 128 relaxations and 137 bands in r²SCAN. r²SCAN's barrier is from single points on the deciding structures, at 520 eV with one mean-value k-point. Those runs were made earlier, and aren't among the times below.", "known_error": "It missed 20 measured barriers in covalent semiconductors by 0.11 eV on average (at worst 0.75 too low).", "doubts": ["Some of these results are doubtful; see the notes after them."], "barrier_eV": 2.49, "notes_on_the_results": {"doubts": ["In r²SCAN a form with the displaced host atom further from the guest, or the host further rearranged, lies up to 1.2 eV below the lowest compact form. It isn't the zero here, so the barrier may be too low by that much, or the defect may break up before it travels."]}}, {"method": "HSE06", "program": "dft", "how": "r²SCAN's value, plus the change from r²SCAN to HSE06 in self-consistent single points, in 128 sites at 520 eV with one mean-value k-point.", "known_error": "It missed 20 measured barriers in covalent semiconductors by 0.14 eV on average (at worst 0.76 too low).", "barrier_eV": 2.5}, {"method": "RPA+ on r²SCAN's orbitals", "program": "dft", "how": "r²SCAN's value, plus the change from r²SCAN to exact exchange with random-phase correlation and a local short-range correction, evaluated once on r²SCAN's orbitals. That is for the whole cell of 128 sites at 500 eV, without the cores' correlation, at the one k-point (½, ½, 0).", "known_error": "It missed 19 measured barriers in covalent semiconductors by 0.11 eV on average (at worst 0.78 too low). Another k-point moved its change by up to 0.24 eV in a test with a small gap, and by 0.03 or less in four others.", "doubts": ["Some of these results are doubtful; see the notes after them."], "barrier_eV": 2.53, "each_run_with_its_scf": ["24.7 minutes on 32 vCPUs, with 30 GiB", "24.0 minutes on 32 vCPUs, with 30 GiB"], "notes_on_the_results": {"doubts": ["The program warned of lost_moment, as given below."]}}, {"method": "RPA+ on HSE06's orbitals", "program": "dft", "how": "HSE06's value, plus the change from HSE06 to exact exchange with random-phase correlation and a local short-range correction, evaluated once on HSE06's orbitals. That is for the whole cell of 128 sites at 500 eV, without the cores' correlation, at the one k-point (½, ½, 0).", "known_error": "It missed 20 measured barriers in covalent semiconductors by 0.11 eV on average (at worst 0.77 too low). Other k-points moved its change by up to 0.05 eV in five hops in Si and Ge.", "doubts": ["Some of these results are doubtful; see the notes after them."], "barrier_eV": 2.55, "each_run_with_its_scf": ["30.1 minutes on 32 vCPUs, with 37 GiB", "33.2 minutes on 32 vCPUs, with 38 GiB"], "notes_on_the_results": {"doubts": ["The program warned of lost_moment, as given below."]}}, {"method": "CCSD(T) embedded in RPA+", "program": "dft", "how": "The value in RPA+ on HSE06's orbitals, plus the change when coupled cluster with singles, doubles and perturbative triples replaces it for a region around the defect, in the same cell and at the same k-point. It keeps about 8 to 11 virtual natural orbitals for each occupied one, with an MP2 correction for more. The rest of the crystal stays in RPA+.", "known_error": "It missed 20 measured barriers in covalent semiconductors by 0.11 eV on average (at worst 0.73 too low). A larger region or more virtual orbitals moved it by up to 0.03 eV in five simple closed-shell hops.", "why_null": "It wasn't run, since a region of whole shells, with all the nearest neighbours of the atoms that change, would have over about 33 occupied orbitals, the limit that was set for these machines' memory.", "barrier_eV": null}], "warnings_in_those_runs": {"lost_moment": "An atom or the cell lost its initial magnetic moment."}, "structures": {"about": "r²SCAN's places in the smaller cell, in Å, of the atoms near the change, at the minimum and then at the saddle, where like atoms are paired by nearness. The saddle needn't lie beside the minimum, so the arrows needn't show a single hop, and an atom's periodic image may be nearer to the guest than the place that is shown.", "unit_cell_ang": [[3.56, 0.0, 0.0], [0.0, 3.56, 0.0], [0.0, 0.0, 3.56]], "supercell_ang": [[0.0, 7.12, 7.12], [7.12, 0.0, 7.12], [7.12, 7.12, 0.0]], "atoms": ["Hf 0.00 0.00 0.00 → -0.35 0.02 -0.11", "C 0.07 -1.92 -0.13 → 0.55 -1.64 0.30", "C -1.94 0.20 -0.20 → -2.30 0.23 -0.49", "C -1.62 -0.54 -1.33 → -1.72 -0.55 -1.53", "C -2.47 1.39 -0.78 → -2.22 1.60 -0.65", "C 1.27 -2.39 -0.77 → 1.32 -2.33 -0.71", "C -0.57 -2.41 1.07 → -0.48 -2.35 1.11", "C -2.38 -0.52 1.02 → -2.44 -0.49 0.94", "C -1.03 -1.78 -1.21 → -1.28 -1.76 -1.36", "C 1.46 -0.38 1.26 → 1.34 -0.54 1.12", "C -3.35 0.54 -1.69 → -3.40 0.33 -1.70", "C 0.46 0.55 -1.82 → 0.46 0.56 -1.82", "C -0.42 1.48 1.23 → -0.45 1.47 1.24", "C 1.34 1.39 -0.75 → 1.30 1.35 -0.76", "C -4.13 -0.48 -0.74 → -4.20 -0.58 -0.76", "C -3.24 -1.45 0.18 → -3.28 -1.49 0.17", "C 0.43 -3.29 -1.67 → 0.41 -3.21 -1.59", "C -1.48 -3.33 0.26 → -1.41 -3.26 0.25", "C 0.45 0.48 2.07 → 0.40 0.46 2.03", "C -2.36 -0.27 -2.50 → -2.42 -0.28 -2.68", "C 2.15 -3.16 0.18 → 2.20 -3.17 0.18", "C 2.24 0.43 0.22 → 2.17 0.39 0.16", "C 0.38 -3.17 1.96 → 0.38 -3.18 1.99", "C 0.39 2.28 0.20 → 0.38 2.26 0.21", "C -3.22 2.23 0.18 → -3.18 2.28 0.20", "C -0.52 -4.14 -0.71 → -0.51 -4.09 -0.69", "C 2.21 -1.37 2.01 → 2.19 -1.38 1.99", "C -0.45 -2.35 -2.46 → -0.49 -2.33 -2.44", "C -2.31 -2.43 -0.61 → -2.30 -2.44 -0.59", "C -3.19 0.41 1.93 → -3.19 0.42 1.91", "C 2.14 -1.37 -1.60 → 2.15 -1.37 -1.61", "C -1.43 2.23 -1.61 → -1.38 2.28 -1.63", "C -1.39 -1.37 1.91 → -1.39 -1.36 1.89", "C -4.09 1.31 1.06 → -4.07 1.31 1.04", "C 1.27 -4.06 1.07 → 1.28 -4.06 1.07", "C 3.05 -2.25 1.08 → 3.07 -2.26 1.08", "C 1.27 -2.26 2.85 → 1.27 -2.27 2.86", "C -4.98 0.40 0.18 → -4.98 0.39 0.16", "C -0.51 1.38 -2.55 → -0.51 1.39 -2.57", "C 1.29 -0.46 -2.53 → 1.27 -0.46 -2.52", "C -4.15 1.36 -2.53 → -4.12 1.36 -2.47", "C -0.50 -0.48 2.84 → -0.53 -0.46 2.83", "C 3.05 -0.49 -0.70 → 3.05 -0.48 -0.72", "C -1.41 2.23 1.99 → -1.41 2.25 2.00", "C 0.37 -4.97 0.18 → 0.38 -4.96 0.19", "C -1.41 0.48 -3.42 → -1.44 0.52 -3.48", "C -0.53 3.11 -0.70 → -0.50 3.14 -0.71", "C -2.30 3.10 1.08 → -2.29 3.14 1.11", "C -2.29 1.30 2.84 → -2.30 1.30 2.83", "C 0.37 -1.37 -3.36 → 0.34 -1.36 -3.35"]}, "run_times": ["r²SCAN single point, in the DFT code, 2 runs (129 atoms): 11 to 14 s each on 16 vCPUs (AMD EPYC).", "HSE06 single point, in the DFT code, 2 runs (129 atoms): 61 to 67 s each on 16 vCPUs (AMD EPYC).", "RPA+ single point on r²SCAN's orbitals, in the DFT code, 2 runs (129 atoms): 1,439 to 1,485 s each on 32 vCPUs (AMD EPYC).", "RPA+ single point on HSE06's orbitals, in the DFT code, 2 runs (129 atoms): 1,807 to 1,991 s each on 32 vCPUs (AMD EPYC)."]}